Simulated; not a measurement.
{"material": "P6₃/mmc WS₂(0001) on Pnma CaSc₂O₄(100)", "family": "junctions of semiconductors and insulators", "design": {"substrate": "CaSc2O4", "film": "WS2", "fit": 1}, "method": "One abrupt interface between two stoichiometric slabs in vacuum, at 0 K, with the film strained to the substrate. Indices are on the axes of each space group's standard setting. Each crystal was relaxed beforehand in r²SCAN+rVV10 in VASP. The learned potential PET-MAD ranked its faces and endings, and with D3 chose the arrangement, and but for magnetic metals and some other magnets set the film's thinning and inner displacements and each slab's far face, which DFT holds as they are. r²SCAN+rVV10 in our DFT code (PAW, 480 eV, dipole correction) relaxed up to 6 Å on each side of the interface, and the same atoms of each slab alone, for up to three pairs of endings. The values are those of the pair with the highest work of separation less the cost of its two cuts, which is the potential's less what the bare slabs gain in DFT. Band edges are those of the unstrained bulk crystals in HSE06, plus any spin–orbit shift from r²SCAN in VASP, lined up by the atoms' potentials in each slab's middle, and followed to the interface along any field there.", "check_against_measurements": {"summary": "The valence offsets were compared with published measurements on 103 pairs, whatever face was measured, and the conduction offsets on 40, many of them derived from measured gaps. They were 0.91 and 0.93 eV off (root mean square). Half of the valence offsets were within 0.38 eV, but 19 missed by over 1 eV, and the worst by 3.9 eV. Sorted afterwards, those with a face that is said to be made neutral by a partly filled plane, or with a warning of a field, did no better than predicting no change, and those with a gap of over 6 eV were about 1.2 eV off. The work and the dipole are unchecked. About a fifth of the library was added after this comparison: most of its magnets, ordered alloys and semimetals, every crystal of over 24 atoms, and those with Pr, Nd or a noble gas.", "properties": {"valence offset": {"bar": "missed, with a mean error in a change of 0.92 eV, against a bar of 0.35 and 1.76 for predicting no change", "least_change_taken_as_resolved": "0.95 eV"}, "conduction offset": {"bar": "missed, with a mean error in a change of 0.70 eV, against a bar of 0.35 and 1.42 for predicting no change", "least_change_taken_as_resolved": "0.95 eV"}}}, "warnings": ["Only those faces of CaSc₂O₄ that have small cells were tried, so it may have one of lower energy.", "Nothing tests how far the two crystals would react in time, or whether this interface could be grown. Other faces, endings or oxygen contents can give very different values."], "caution": "Some of these results are doubtful; see the notes after them.", "substrate": {"formula": "CaSc2O4", "space_group": "Pnma", "lattice_lengths_A": [9.422, 3.139, 11.103], "face": "(100)", "cells_in_the_ending": 1, "outer_planes_before_relaxing": "Ca, O at 0.3 Å, O at 1.1 Å, Sc₂O at 1.6 Å (the cut goes through a plane of Ca₂, and leaves it partly filled, with Ca)", "on_the_relaxed_bare_face": "each element's outermost atom lies at a depth of 0.0 Å for Ca, 0.1 Å for O and 1.3 Å for Sc", "hse06_gap_eV": 5.2, "r2scan_rvv10_gap_without_spin_orbit_coupling_eV": 3.99, "spin_orbit_coupling_included": false, "bare_ionisation_energy_eV": 5.53, "bare_electron_affinity_eV": 0.33}, "film": {"formula": "WS2", "space_group": "P6_3/mmc", "lattice_lengths_A": [3.167, 3.167, 12.419], "face": "(0001)", "cells_in_the_ending": 1, "outer_planes_before_relaxing": "S, W at 1.6 Å", "on_the_relaxed_bare_face": "each element's outermost atom lies at a depth of 0.0 Å for S and 1.6 Å for W", "note": "The lattice lengths are the unstrained crystal's, and the bare levels the strained film's.", "hse06_gap_eV": 1.5, "r2scan_rvv10_gap_without_spin_orbit_coupling_eV": 1.11, "spin_orbit_coupling_included": true, "bare_ionisation_energy_eV": 5.46, "bare_electron_affinity_eV": 3.95}, "fit": "4 cells of WS₂(0001) on 1 of CaSc₂O₄(100), with [11-20] along [010], in 34.9 Å² and 104 atoms; the film is strained by +1.2% and −0.9% in the plane and +0.5% along its normal", "values": {"valence_offset_eV": 0.35, "conduction_offset_eV": -3.34, "work_of_separation_J_per_m2": 0.42, "shortest_distance_across_A": 3.04, "interface_dipole_eV": 0.28, "alignment": "straddling (type I), with the lower conduction edge in WS₂ and the higher valence edge in WS₂"}, "standard_errors": {}, "definitions": {"valence_offset_eV": "The film's valence edge less the substrate's.", "conduction_offset_eV": "The film's conduction edge less the substrate's.", "work_of_separation_J_per_m2": "The energy to part the interface into two relaxed slabs, with the film still strained.", "shortest_distance_across_A": "The shortest distance between an atom of the substrate and one of the film.", "interface_dipole_eV": "How far joining raises the film's levels against the substrate's, from where a common vacuum level puts them."}, "search": ["the learned potential PET-MAD, with D3's dispersion, relaxed 32 placings, and has a work of separation of 0.70 J/m² for this one", "CaSc₂O₄ ends, before relaxing and in one cell of its face, in Ca, O at 0.3 Å, O at 1.1 Å, Sc₂O at 1.6 Å (the cut goes through a plane of Ca₂, and leaves it partly filled, with Ca)", "WS₂ ends, before relaxing and in one cell of its face, in S, W at 1.6 Å"], "other_endings": [], "bonding": "shortest distance across 3.04 Å (S–Ca, the film's atom first); contacts within 1.17 times their covalent radii and 0.7 Å of both atoms' shortest: S–Ca 5.7 per nm² at 3.04 Å", "structure": {"cell_A": [[3.139, 0.0, 0.0], [0.0, 11.103, 0.0], [0.0, 0.0, 56.0]], "symbols": "Ca O O Sc O Sc O O Sc Sc O O O Ca Ca O O Sc O Sc O O Sc Sc O O O Ca Ca O O Sc O Sc O O Sc Sc O O O Ca Ca O O O Sc Sc O O Sc Sc O O O Ca S W S S W S S W S S W S S W S S W S S W S S W S S W S S W S S W S S W S S W S S W S S W S S W S", "substrate_atoms": 56, "positions_from_the_learned_potential_A": [[2.36, 9.28, 6.86], [0.79, 7.64, 7.0], [0.79, 10.88, 7.57], [2.35, 1.17, 8.27], [2.36, 4.76, 8.17], [2.35, 6.74, 8.16], [0.78, 2.29, 8.74], [2.36, 8.76, 9.13], [0.79, 4.31, 9.37], [0.79, 9.88, 9.72], [0.79, 6.43, 9.62], [2.36, 0.26, 10.04], [2.35, 3.62, 10.84], [0.78, 1.82, 11.21], [2.36, 7.18, 11.24], [0.78, 9.2, 11.63], [0.78, 5.81, 12.41], [2.35, 4.36, 12.82], [2.35, 0.84, 12.82], [2.35, 9.86, 12.91], [0.78, 3.15, 13.38], [2.35, 7.95, 13.77], [0.78, 1.25, 14.24], [0.78, 6.74, 14.33], [0.78, 10.26, 14.33], [2.35, 5.29, 14.75], [2.35, 1.92, 15.54], [0.78, 3.85, 15.88], [2.35, 9.4, 15.99], [0.78, 7.47, 16.33], [0.78, 10.84, 17.12], [2.35, 1.19, 17.53], [2.35, 4.71, 17.53], [2.35, 6.8, 17.62], [0.78, 2.4, 18.09], [2.35, 8.7, 18.48], [0.78, 4.31, 18.96], [0.78, 9.91, 19.04], [0.78, 6.4, 19.04], [2.35, 0.26, 19.46], [2.36, 3.66, 20.22], [0.78, 1.64, 20.62], [2.35, 7.37, 20.69], [0.78, 9.16, 21.03], [0.78, 5.84, 21.83], [2.35, 0.85, 22.2], [2.35, 4.34, 22.17], [2.35, 9.86, 22.52], [0.78, 3.2, 22.69], [2.35, 7.85, 23.18], [0.78, 1.2, 23.67], [0.78, 6.71, 23.64], [0.78, 10.32, 23.71], [2.35, 5.28, 24.21], [2.35, 2.07, 24.78], [0.78, 3.72, 25.05], [2.34, 6.11, 49.14], [0.77, 5.18, 47.57], [2.34, 6.11, 46.01], [0.77, 5.19, 42.96], [2.34, 6.12, 41.4], [0.77, 5.19, 39.84], [2.34, 6.12, 36.72], [0.77, 5.18, 35.16], [2.34, 6.12, 33.6], [2.35, 4.28, 30.6], [0.78, 5.22, 29.03], [2.35, 4.24, 27.52], [0.77, 3.33, 49.14], [2.34, 2.4, 47.57], [0.77, 3.33, 46.01], [2.34, 2.41, 42.96], [0.77, 3.34, 41.4], [2.34, 2.41, 39.84], [0.77, 3.34, 36.72], [2.34, 2.41, 35.16], [0.77, 3.34, 33.6], [0.78, 1.47, 30.62], [2.35, 2.4, 29.07], [0.78, 1.5, 27.5], [2.34, 0.55, 49.14], [0.77, 10.73, 47.57], [2.34, 0.56, 46.01], [0.77, 10.74, 42.96], [2.34, 0.57, 41.4], [0.77, 10.74, 39.84], [2.34, 0.56, 36.72], [0.77, 10.74, 35.16], [2.34, 0.56, 33.6], [2.35, 9.8, 30.57], [0.78, 10.74, 29.02], [2.35, 9.84, 27.44], [0.77, 8.88, 49.14], [2.34, 7.95, 47.57], [0.77, 8.88, 46.01], [2.34, 7.96, 42.96], [0.77, 8.89, 41.4], [2.34, 7.96, 39.84], [0.77, 8.89, 36.72], [2.34, 7.96, 35.16], [0.77, 8.89, 33.6], [0.78, 7.06, 30.56], [2.35, 7.97, 28.98], [0.78, 7.03, 27.41]], "relaxed_positions_A": [[2.36, 9.28, 6.86], [0.79, 7.64, 7.0], [0.79, 10.88, 7.57], [2.35, 1.17, 8.27], [2.36, 4.76, 8.17], [2.35, 6.74, 8.16], [0.78, 2.29, 8.74], [2.36, 8.76, 9.13], [0.79, 4.31, 9.37], [0.79, 9.88, 9.72], [0.79, 6.43, 9.62], [2.36, 0.26, 10.04], [2.35, 3.62, 10.84], [0.78, 1.82, 11.21], [2.36, 7.18, 11.24], [0.78, 9.2, 11.63], [0.78, 5.81, 12.41], [2.35, 4.36, 12.82], [2.35, 0.84, 12.82], [2.35, 9.86, 12.91], [0.78, 3.15, 13.38], [2.35, 7.95, 13.77], [0.78, 1.25, 14.24], [0.78, 6.74, 14.33], [0.78, 10.26, 14.33], [2.35, 5.29, 14.75], [2.35, 1.92, 15.54], [0.78, 3.85, 15.88], [2.35, 9.4, 15.99], [0.78, 7.47, 16.33], [0.78, 10.84, 17.12], [2.35, 1.19, 17.53], [2.35, 4.71, 17.53], [2.35, 6.8, 17.62], [0.78, 2.4, 18.09], [2.35, 8.7, 18.48], [0.78, 4.31, 18.96], [0.78, 9.91, 19.04], [0.78, 6.4, 19.04], [2.35, 0.26, 19.46], [2.35, 3.65, 20.24], [0.78, 1.64, 20.6], [2.35, 7.37, 20.65], [0.78, 9.18, 21.04], [0.78, 5.83, 21.82], [2.35, 0.87, 22.24], [2.35, 4.35, 22.14], [2.35, 9.86, 22.51], [0.78, 3.21, 22.73], [2.35, 7.86, 23.15], [0.78, 1.2, 23.67], [0.78, 6.72, 23.6], [0.78, 10.32, 23.73], [2.35, 5.32, 24.24], [2.35, 2.07, 24.85], [0.78, 3.75, 24.98], [2.35, 6.05, 49.35], [0.78, 5.11, 47.79], [2.35, 6.05, 46.23], [0.78, 5.13, 43.17], [2.34, 6.06, 41.61], [0.77, 5.13, 40.05], [2.35, 6.06, 36.94], [0.78, 5.12, 35.37], [2.35, 6.06, 33.81], [2.35, 4.25, 30.63], [0.78, 5.18, 29.07], [2.35, 4.22, 27.54], [0.78, 3.27, 49.35], [2.35, 2.34, 47.79], [0.78, 3.27, 46.23], [2.35, 2.35, 43.17], [0.77, 3.28, 41.61], [2.34, 2.35, 40.05], [0.78, 3.28, 36.94], [2.35, 2.35, 35.37], [0.78, 3.28, 33.81], [0.78, 1.43, 30.64], [2.35, 2.37, 29.09], [0.78, 1.47, 27.51], [2.35, 0.49, 49.35], [0.78, 10.67, 47.79], [2.35, 0.5, 46.23], [0.78, 10.68, 43.17], [2.34, 0.51, 41.61], [0.77, 10.68, 40.05], [2.35, 0.5, 36.94], [0.78, 10.68, 35.37], [2.35, 0.5, 33.81], [2.35, 9.78, 30.6], [0.78, 10.72, 29.04], [2.35, 9.8, 27.46], [0.78, 8.82, 49.35], [2.35, 7.89, 47.79], [0.78, 8.82, 46.23], [2.35, 7.9, 43.17], [0.77, 8.83, 41.61], [2.34, 7.9, 40.05], [0.78, 8.83, 36.94], [2.35, 7.9, 35.37], [0.78, 8.83, 33.81], [0.78, 7.04, 30.6], [2.35, 7.95, 29.03], [0.78, 7.01, 27.47]], "largest_force_eV_per_A": 0.068}, "notes_on_the_results": {"warnings": ["CaSc₂O₄'s bare levels, and so the dipole, are those of its partly filled plane, and may be far from a real surface's. So may the line-up, where the crystals hardly bond.", "The joined cell has rearranged, moving an atom of S in WS₂ by 1.8 Å, and another search could end elsewhere.", "Alone, the slab of WS₂ has rearranged, moving an atom of W by 1.8 Å, much as in the joined cell. Its bare levels are that slab's, and the work is measured against it."]}, "run_times": ["structure search with the learned potential PET-MAD and D3 (104 atoms): 136 s on 16 vCPUs (AMD EPYC).", "r²SCAN+rVV10 potentials and edges of a bulk crystal in our DFT code, 2 runs (6 to 28 atoms): 7 to 17 s each on 16 vCPUs (AMD EPYC, Intel Xeon).", "HSE06 band edges of a bulk crystal in our DFT code (28 atoms): 17 s on 60 vCPUs (AMD EPYC).", "HSE06 band edges of a bulk crystal in our DFT code (6 atoms): 10 s on 16 vCPUs (AMD EPYC).", "r²SCAN+rVV10 relaxation of a slab in our DFT code, 3 runs (48 to 104 atoms): 43 to 418 s each on 16 vCPUs (AMD EPYC).", "r²SCAN+rVV10 single point of a slab in our DFT code, 3 runs (48 to 104 atoms): 28 to 189 s each on 16 vCPUs (AMD EPYC, Intel Xeon)."]}